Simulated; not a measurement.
{"formula": "FrSb2", "space_group": "C2/m", "property": "Bader charges", "method": {"name": "r²SCAN+rVV10, with Bader's analysis of the density", "program": "our DFT code", "known_error": "In our tests on over 100 crystals, our DFT code's and VASP's mean charges of an element differed by 0.01 e in the median, and by about 0.3 e at most, in perchlorates, where our DFT code's match a calculation with all the electrons."}, "notes": ["Sites are numbered by element in the order of the structure's list, and are given only where an element's atoms differ by 0.05 e or more.", "A Bader charge is not an oxidation state: in a salt it's usually smaller, and in an alloy it also counts how the atoms share the space.", "Our own script averages the atoms' charges, and gives any maximum of the density on a bond between two like atoms of a non-metal or metalloid to those atoms.", "The values leave out spin–orbit coupling.", "The remaining notes are on the crystal's structure and ground state.", "Nearly all the compounds of Fr from which the hull is built are copies of like elements' compounds, so a missing competing phase is likelier than usual.", "Without spin–orbit coupling, a narrow gap in r²SCAN+rVV10 of a compound of Sb, Te, Hg or Tl can be too wide as well as too narrow."], "structure": {"cell": {"a": 14.881, "b": 4.197, "c": 8.876, "beta": 105.97}, "sites": [["Fr", "4i", 0.1656, 0, 0.2016], ["Sb", "4i", 0.0909, 0, 0.609], ["Sb", "4i", 0.4357, 0, 0.1927]], "relaxed_in": "r²SCAN+rVV10", "starting_structure": "a guess, made by putting other elements into another crystal's structure, with its cell estimated from like compounds, by learned potentials and a fit to DFT's volumes"}, "values": {"mean_charges_e": {"Fr": 0.72, "Sb": -0.36}, "charges_of_unlike_sites_e": {"Sb1": -0.17, "Sb2": -0.55}, "mean_basin_volumes_Å3": {"Fr": 46.1, "Sb": 43.6}}, "ground_state": {"method": "r²SCAN+rVV10", "program": "our DFT code", "energy_above_hull_meV_per_atom": 0, "magnetic_order": "none"}, "run_times": {"this_property": ["Our DFT code, r²SCAN+rVV10 single point with Bader charges (6 atoms, 144 k-points): 35 s on 4 vCPUs (AMD EPYC)."]}}